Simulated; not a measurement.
{"series": "Ordered monolayers: R = pentafluorophenyl; bare Rh(111); 4.02 molecules per nm²", "what_changes": "the head", "about": "These values are gathered from the members' own records, and the series may have further members that aren't given here. A pair of members is compared in the methods that have both. The methods disagree on it if two put it in opposite orders, each by more than any stated margin, and it's otherwise too close to tell if one is within that margin. Signs are counted likewise. A percentage is null where the mean size is within the margin. Agreement between methods doesn't show that they're right.", "quantities": [{"quantity": "the energy of the equation, per molecule, in eV", "methods_and_checks": ["Plane-wave PAW DFT in VASP 6.6.1, at 0 K with no vibrations. rev-vdW-DF2 relaxed the structures, and r²SCAN+rVV10, optB88-vdW and BEEF-vdW are single points on those. These calculations missed our marks against measured monolayers, as their changes of work function are off by 69 to 87%, mostly too negative, and their energies are unchecked. A second, harder search of 55 random layers found a packing over 0.1 eV lower for 3 of them, by up to 0.3 eV (16%). It moved their changes of work function, which depend strongly on the packing, by about 0.14 eV (12%) on average, and by up to 1.6 eV."], "members": [{"member": "R–COOH → RCOO* + ½ H₂", "rev-vdW-DF2": -1.41, "r²SCAN+rVV10": -1.7, "optB88-vdW": -1.71, "BEEF-vdW": -1.17}, {"member": "R–PO(OH)₂ → RPO₃H* + ½ H₂", "rev-vdW-DF2": -1.95, "r²SCAN+rVV10": -2.34, "optB88-vdW": -2.27, "BEEF-vdW": -1.42}, {"member": "R–SH → RS* + ½ H₂", "rev-vdW-DF2": -2.05, "r²SCAN+rVV10": -2.4, "optB88-vdW": -2.14, "BEEF-vdW": -1.69}], "agreement": {"margin": 0.1, "all methods": {"on_each_member's_sign": {"agree": 3, "disagree": 0}, "on_each_pair's_order": {"agree": 2, "disagree": 1}}, "r²SCAN+rVV10 against rev-vdW-DF2": {"on_each_member's_sign": {"agree": 3, "disagree": 0}, "on_each_pair's_order": {"agree": 2, "disagree": 0, "too_close_to_tell": 1}, "mean_difference": -0.343, "mean_absolute_difference_as_percent_of_the_mean_size": 19.0, "mean_absolute_difference_in_changes_between_members_as_percent_of_their_mean_size": 15.6}, "optB88-vdW against rev-vdW-DF2": {"on_each_member's_sign": {"agree": 3, "disagree": 0}, "on_each_pair's_order": {"agree": 2, "disagree": 0, "too_close_to_tell": 1}, "mean_difference": -0.237, "mean_absolute_difference_as_percent_of_the_mean_size": 13.1, "mean_absolute_difference_in_changes_between_members_as_percent_of_their_mean_size": 35.9}, "BEEF-vdW against rev-vdW-DF2": {"on_each_member's_sign": {"agree": 3, "disagree": 0}, "on_each_pair's_order": {"agree": 2, "disagree": 0, "too_close_to_tell": 1}, "mean_difference": 0.377, "mean_absolute_difference_as_percent_of_the_mean_size": 20.9, "mean_absolute_difference_in_changes_between_members_as_percent_of_their_mean_size": 45.3}}}, {"quantity": "the change of work function, in eV", "methods_and_checks": ["Plane-wave PAW DFT in VASP 6.6.1, at 0 K with no vibrations. rev-vdW-DF2 relaxed the structures, and r²SCAN+rVV10, optB88-vdW and BEEF-vdW are single points on those. These calculations missed our marks against measured monolayers, as their changes of work function are off by 69 to 87%, mostly too negative, and their energies are unchecked. A second, harder search of 55 random layers found a packing over 0.1 eV lower for 3 of them, by up to 0.3 eV (16%). It moved their changes of work function, which depend strongly on the packing, by about 0.14 eV (12%) on average, and by up to 1.6 eV."], "members": [{"member": "R–COOH → RCOO* + ½ H₂", "rev-vdW-DF2": 0.09, "r²SCAN+rVV10": 0.13, "optB88-vdW": 0.17, "BEEF-vdW": 0.32}, {"member": "R–PO(OH)₂ → RPO₃H* + ½ H₂", "rev-vdW-DF2": -0.41, "r²SCAN+rVV10": -0.37, "optB88-vdW": -0.34, "BEEF-vdW": -0.15}, {"member": "R–SH → RS* + ½ H₂", "rev-vdW-DF2": -0.31, "r²SCAN+rVV10": -0.3, "optB88-vdW": -0.22, "BEEF-vdW": -0.06}], "agreement": {"margin": 0.3, "all methods": {"on_each_member's_sign": {"agree": 0, "disagree": 0, "too_close_to_tell": 3}, "on_each_pair's_order": {"agree": 2, "disagree": 0, "too_close_to_tell": 1}}, "r²SCAN+rVV10 against rev-vdW-DF2": {"on_each_member's_sign": {"agree": 1, "disagree": 0, "too_close_to_tell": 2}, "on_each_pair's_order": {"agree": 2, "disagree": 0, "too_close_to_tell": 1}, "mean_difference": 0.03, "mean_absolute_difference_as_percent_of_the_mean_size": null, "mean_absolute_difference_in_changes_between_members_as_percent_of_their_mean_size": 6.0}, "optB88-vdW against rev-vdW-DF2": {"on_each_member's_sign": {"agree": 1, "disagree": 0, "too_close_to_tell": 2}, "on_each_pair's_order": {"agree": 2, "disagree": 0, "too_close_to_tell": 1}, "mean_difference": 0.08, "mean_absolute_difference_as_percent_of_the_mean_size": null, "mean_absolute_difference_in_changes_between_members_as_percent_of_their_mean_size": 4.0}, "BEEF-vdW against rev-vdW-DF2": {"on_each_member's_sign": {"agree": 0, "disagree": 0, "too_close_to_tell": 3}, "on_each_pair's_order": {"agree": 2, "disagree": 0, "too_close_to_tell": 1}, "mean_difference": 0.247, "mean_absolute_difference_as_percent_of_the_mean_size": null, "mean_absolute_difference_in_changes_between_members_as_percent_of_their_mean_size": 6.0}}}]}